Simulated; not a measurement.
{"series": "La at the grain boundaries of Mo (bcc)", "what_changes": "the boundary", "about": "These values are gathered from the members' own records, and the series may have further members that aren't given here. A pair of members is compared in the methods that have both. The methods disagree on it if two put it in opposite orders, each by more than any stated margin, and it's otherwise too close to tell if one is within that margin. Signs are counted likewise. A percentage is null where the mean size is within the margin. Agreement between methods doesn't show that they're right.", "quantities": [{"quantity": "segregation energy, in eV: the guest's lowest form at the boundary less its lowest in the bulk, so negative where it's bound", "methods_and_checks": ["r²SCAN relaxations, from a learned potential's search, with the other methods as single points on those structures, scaled to their own lattices. They're at 0 K, with one guest in a small periodic cell. In our tests on 14 cases in metals, twice the area moved the lowest segregation energy by 0.04 eV on average (6% of the mean size, and at most 0.20 eV), and the change in the work of separation by 0.05 eV on average (5% of the mean size, and at most 0.39 eV). Harder searches on other potentials found a form over 0.05 eV lower, in the bulk or at the boundary, in none of 40 random cases, and on the faces in 1 of 40. This sort missed its lab check, of segregation energies in metals. Differences between guests' enthalpies in one metal were off by 0.43 eV, or 139% of their measured size. The median of three of our higher-energy boundaries stood for a polycrystal. Ours is the lowest site's energy at 0 K, while a measurement is made hot, and averages over many sites."], "members": [{"member": "Σ3 (112)[1-10] symmetric tilt boundary", "r²SCAN": -0.53, "PBEsol": -0.43, "RPBE": -0.46}, {"member": "Σ5 (310)[001] symmetric tilt boundary", "r²SCAN": -1.72, "PBEsol": -1.58, "RPBE": -1.63}, {"member": "Σ7 (321)[-111] symmetric tilt boundary", "r²SCAN": -2.48, "PBEsol": -2.24, "RPBE": -2.36}, {"member": "Σ3 (111)[1-10] symmetric tilt boundary", "r²SCAN": -2.06, "PBEsol": -1.84, "RPBE": -1.9}, {"member": "Σ9 (114)[1-10] symmetric tilt boundary", "r²SCAN": -3.15, "PBEsol": -2.87, "RPBE": -2.97}, {"member": "Σ5 (210)[001] symmetric tilt boundary", "r²SCAN": -2.09, "PBEsol": -1.87, "RPBE": -1.97}, {"member": "Σ9 (221)[1-10] symmetric tilt boundary", "r²SCAN": -3.4, "PBEsol": -3.03, "RPBE": -3.19}], "agreement": {"margin": 0.05, "all methods": {"on_each_member's_sign": {"agree": 7, "disagree": 0}, "on_each_pair's_order": {"agree": 20, "disagree": 0, "too_close_to_tell": 1}}, "PBEsol against r²SCAN": {"on_each_member's_sign": {"agree": 7, "disagree": 0}, "on_each_pair's_order": {"agree": 20, "disagree": 0, "too_close_to_tell": 1}, "mean_difference": 0.224, "mean_absolute_difference_as_percent_of_the_mean_size": 10.2, "mean_absolute_difference_in_changes_between_members_as_percent_of_their_mean_size": 9.3}, "RPBE against r²SCAN": {"on_each_member's_sign": {"agree": 7, "disagree": 0}, "on_each_pair's_order": {"agree": 20, "disagree": 0, "too_close_to_tell": 1}, "mean_difference": 0.136, "mean_absolute_difference_as_percent_of_the_mean_size": 6.2, "mean_absolute_difference_in_changes_between_members_as_percent_of_their_mean_size": 5.4}}}, {"quantity": "change in the ideal work of separation, in eV for each guest, when the boundary is parted into two free faces, with the guest in its lowest form on or just under either face", "methods_and_checks": ["r²SCAN relaxations, from a learned potential's search, with the other methods as single points on those structures, scaled to their own lattices. They're at 0 K, with one guest in a small periodic cell. In our tests on 14 cases in metals, twice the area moved the lowest segregation energy by 0.04 eV on average (6% of the mean size, and at most 0.20 eV), and the change in the work of separation by 0.05 eV on average (5% of the mean size, and at most 0.39 eV). Harder searches on other potentials found a form over 0.05 eV lower, in the bulk or at the boundary, in none of 40 random cases, and on the faces in 1 of 40. This sort passed its lab check, of the sign of a guest's effect on cohesion in metals. Most of those measurements are loose, and the size of the change is unchecked."], "members": [{"member": "Σ3 (112)[1-10] symmetric tilt boundary", "r²SCAN": -4.38, "PBEsol": -4.11, "RPBE": -4.1}, {"member": "Σ5 (310)[001] symmetric tilt boundary", "r²SCAN": -3.65, "PBEsol": -3.38, "RPBE": -3.36}, {"member": "Σ7 (321)[-111] symmetric tilt boundary", "r²SCAN": -2.74, "PBEsol": -2.51, "RPBE": -2.46}, {"member": "Σ3 (111)[1-10] symmetric tilt boundary", "r²SCAN": -3.38, "PBEsol": -3.13, "RPBE": -3.14}, {"member": "Σ9 (114)[1-10] symmetric tilt boundary", "r²SCAN": -2.11, "PBEsol": -1.98, "RPBE": -1.89}, {"member": "Σ5 (210)[001] symmetric tilt boundary", "r²SCAN": -3.42, "PBEsol": -3.23, "RPBE": -3.15}, {"member": "Σ9 (221)[1-10] symmetric tilt boundary", "r²SCAN": -2.21, "PBEsol": -2.16, "RPBE": -2.01}], "agreement": {"margin": 0.05, "all methods": {"on_each_member's_sign": {"agree": 7, "disagree": 0}, "on_each_pair's_order": {"agree": 20, "disagree": 0, "too_close_to_tell": 1}}, "PBEsol against r²SCAN": {"on_each_member's_sign": {"agree": 7, "disagree": 0}, "on_each_pair's_order": {"agree": 20, "disagree": 0, "too_close_to_tell": 1}, "mean_difference": 0.199, "mean_absolute_difference_as_percent_of_the_mean_size": 6.3, "mean_absolute_difference_in_changes_between_members_as_percent_of_their_mean_size": 9.6}, "RPBE against r²SCAN": {"on_each_member's_sign": {"agree": 7, "disagree": 0}, "on_each_pair's_order": {"agree": 20, "disagree": 0, "too_close_to_tell": 1}, "mean_difference": 0.254, "mean_absolute_difference_as_percent_of_the_mean_size": 8.1, "mean_absolute_difference_in_changes_between_members_as_percent_of_their_mean_size": 4.1}}}]}